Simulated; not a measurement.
{"material": "P6₃/mmc Cr₂AlC(0001) on I23 Bi₁₂SiO₂₀(100)", "family": "metals on semiconductors and insulators", "design": {"substrate": "Bi12SiO20", "film": "Cr2AlC", "fit": 1}, "method": "One abrupt interface between two stoichiometric slabs in vacuum, at 0 K, with the film strained to the substrate. Indices are on the axes of each space group's standard setting. Each crystal was relaxed beforehand in r²SCAN+rVV10 in VASP. The learned potential PET-MAD ranked its faces and endings, and with D3 chose the arrangement, and but for magnetic metals and some other magnets set the film's thinning and inner displacements and each slab's far face, which DFT holds as they are. r²SCAN+rVV10 in our DFT code (PAW, 480 eV, dipole correction) relaxed up to 6 Å on each side of the interface, and the same atoms of each slab alone, for up to three pairs of endings. The values are those of the pair with the highest work of separation less the cost of its two cuts, which is the potential's less what the bare slabs gain in DFT. Band edges are those of the unstrained bulk crystals in HSE06, plus any spin–orbit shift from r²SCAN in VASP, lined up by the atoms' potentials in each slab's middle, and followed to the interface along any field there.", "check_against_measurements": {"summary": "The barriers were compared with published measurements on 249 pairs, whatever face was measured and with a pair's two barriers related by its measured gap, and were 0.45 eV off for electrons and 0.53 for holes (root mean square), with the largest misses on wide gaps. Their differences between two substrates under one metal beat predicting none, though for electrons only narrowly without the gaps of over 5 eV, but those between two metals on one substrate didn't: they were 0.44 eV off against 0.38, though 70% of those measured at 0.2 eV or more had the right sign. The works were compared with those of 62 pairs, mostly from liquid drops on ceramics or glass and then raised by 28% (the median by which the solid metals' calculated surface energies exceed their liquids' measured surface tensions), and were 0.76 J/m² too high on average, most of all on nitrides, SiC and diamond, and their differences were worse than predicting none (1.04 against 0.54 J/m²). The dipole is unchecked. Where two metals' barriers were calculated to differ by 0.65 eV or more, the measured difference was typically a third of that, so a ranking of metals is the calculation's, and may not hold in real contacts. The 25 electron barriers that were calculated at 0.6 eV or less, with 1.5 eV or more for holes, were 0.5 eV too low on average. About a fifth of the library was added after this comparison: most of its magnets, ordered alloys and semimetals, every crystal of over 24 atoms, and those with Pr, Nd or a noble gas. Eleven electron barriers with those metals, seven of them Cr's, were then 0.77 eV off, or 0.43 without Cr on BN, which was 2.2 eV too low. Three more were stopped unfinished.", "properties": {"electron barrier": {"bar": "missed, with an error in a change of substrate of 0.63 eV, against a bar of 0.40 and 1.31 for predicting no change", "least_change_taken_as_resolved": "0.65 eV"}, "hole barrier": {"bar": "missed, with an error in a change of substrate of 0.80 eV, against a bar of 0.40 and 1.71 for predicting no change", "least_change_taken_as_resolved": "0.8 eV"}}, "failed": {"a barrier's change between two metals on one substrate": "an error of 0.44 eV, against a bar of 0.40 and 0.38 for predicting no change", "work of separation": "an error in a change of 1.04 J/m², against a bar of 0.45 and 0.54 for predicting no change"}}, "warnings": ["Cr₂AlC is taken to have no magnetic order, and so has no spin here, whether or not r²SCAN would give it a moment.", "Only those faces of Bi₁₂SiO₂₀ that have small cells were tried, so it may have one of lower energy.", "Nothing tests how far the two crystals would react in time, or whether this interface could be grown. Other faces, endings or oxygen contents can give very different values."], "caution": "Some of these results are doubtful; see the notes after them.", "substrate": {"formula": "Bi12SiO20", "space_group": "I23", "lattice_lengths_A": [10.07, 10.07, 10.07], "face": "(100)", "cells_in_the_ending": 1, "outer_planes_before_relaxing": "O₂, Bi₄SiO₄ at 1.0 Å, O₂ at 1.9 Å, O₂ at 2.3 Å", "on_the_relaxed_bare_face": "each element's outermost atom lies at a depth of 0.0 Å for O, 0.7 Å for Bi and 0.8 Å for Si", "r2scan_rvv10_gap_without_spin_orbit_coupling_eV": 2.82, "spin_orbit_coupling_included": true, "bare_ionisation_energy_eV": 6.6}, "film": {"formula": "Cr2AlC", "space_group": "P6_3/mmc", "lattice_lengths_A": [2.824, 2.824, 12.603], "face": "(0001)", "cells_in_the_ending": 1, "outer_planes_before_relaxing": "Cr, C at 1.1 Å, Cr at 2.1 Å", "on_the_relaxed_bare_face": "each element's outermost atom lies at a depth of 0.0 Å for Cr, 1.0 Å for C and 4.2 Å for Al", "note": "The lattice lengths are the unstrained crystal's, and the bare levels the strained film's.", "bare_work_function_eV": 4.75}, "fit": "15 cells of Cr₂AlC(0001) on 1 of Bi₁₂SiO₂₀(100), with [25-70] along [001], in 101.4 Å² and 252 atoms; the film is strained by +0.9% and −3.0% in the plane and +0.5% along its normal", "values": {"hole_barrier_eV": 2.34, "work_of_separation_J_per_m2": 2.76, "shortest_distance_across_A": 1.91, "interface_dipole_eV": 0.49}, "standard_errors": {}, "definitions": {"hole_barrier_eV": "The Fermi level less the substrate's valence edge.", "work_of_separation_J_per_m2": "The energy to part the interface into two relaxed slabs, with the film still strained.", "shortest_distance_across_A": "The shortest distance between an atom of the substrate and one of the film.", "interface_dipole_eV": "How far joining raises the film's levels against the substrate's, from where a common vacuum level puts them."}, "search": ["the learned potential PET-MAD, with D3's dispersion, relaxed 64 placings of 4 pairs of endings, and has a work of separation of 2.63 J/m² for this one", "Bi₁₂SiO₂₀ ends, before relaxing and in one cell of its face, in O₂, Bi₄SiO₄ at 1.0 Å, O₂ at 1.9 Å, O₂ at 2.3 Å", "Cr₂AlC ends, before relaxing and in one cell of its face, in Cr, C at 1.1 Å, Cr at 2.1 Å"], "bonding": "shortest distance across 1.91 Å (Cr–O, the film's atom first); contacts within 1.17 times their covalent radii and 0.7 Å of both atoms' shortest: Cr–O 14.8 per nm² at 1.91–2.11 Å, Cr–Bi 4.9 per nm² at 2.66–3.12 Å", "structure": {"cell_A": [[10.07, 0.0, 0.0], [0.0, 10.07, 0.0], [0.0, 0.0, 46.08]], "symbols": "O O Bi Bi Bi Bi O O O O O O O O Bi Bi Bi Bi O O O O Bi Bi O O Si O O Bi Bi O O O O Bi Bi Bi Bi O O O O O O O O Bi Bi Bi Bi O O O O Bi Bi O O Si O O Bi Bi O O O O Bi Bi Bi Bi O O O O O O O O Bi Bi Bi Bi O O O O Bi Bi O O Si O O Bi Bi O O O O Bi Bi Bi Bi O O O O O O O O Bi Bi Bi Bi O O O O Bi Bi O O Si O O Bi Bi O O Al Cr C Cr Al Cr C Cr Al Cr C Cr Al Cr C Cr Al Cr C Cr Al Cr C Cr Al Cr C Cr Al Cr C Cr Al Cr C Cr Al Cr C Cr Al Cr C Cr Al Cr C Cr Al Cr C Cr Al Cr C Cr Al Cr C Cr Al Cr C Cr Al Cr C Cr Al Cr C Cr Al Cr C Cr Al Cr C Cr Al Cr C Cr Al Cr C Cr Al Cr C Cr Al Cr C Cr Al Cr C Cr Al Cr C Cr Al Cr C Cr Al Cr C Cr Al Cr C Cr Al Cr C Cr", "substrate_atoms": 132, "positions_from_the_learned_potential_A": [[6.63, 5.03, 7.03], [3.43, 5.04, 7.04], [6.82, 9.82, 7.53], [3.25, 0.26, 7.54], [4.97, 6.69, 7.48], [5.09, 3.38, 7.48], [7.86, 7.98, 7.84], [2.21, 2.1, 7.86], [9.87, 3.73, 7.98], [0.2, 6.36, 7.97], [4.95, 1.27, 8.21], [5.12, 8.81, 8.2], [3.08, 7.05, 8.68], [6.98, 3.03, 8.68], [9.78, 8.18, 8.78], [0.28, 1.9, 8.79], [1.93, 5.15, 8.55], [8.12, 4.93, 8.54], [2.47, 9.9, 9.41], [7.6, 0.17, 9.4], [5.77, 6.12, 9.51], [4.3, 3.95, 9.51], [3.26, 8.15, 10.51], [6.81, 1.93, 10.51], [1.31, 2.55, 10.56], [8.75, 7.52, 10.55], [5.03, 5.04, 10.53], [8.76, 2.58, 10.81], [1.31, 7.5, 10.8], [6.82, 8.32, 10.82], [3.25, 1.75, 10.81], [6.08, 4.23, 11.48], [3.99, 5.86, 11.47], [2.44, 0.16, 12.04], [7.63, 9.91, 12.04], [1.83, 4.89, 12.42], [8.24, 5.18, 12.42], [9.92, 1.76, 12.48], [0.15, 8.31, 12.48], [3.05, 3.05, 12.64], [7.02, 7.02, 12.64], [4.9, 8.73, 13.13], [5.17, 1.34, 13.13], [9.94, 6.38, 13.22], [0.13, 3.69, 13.22], [8.08, 1.99, 13.7], [1.99, 8.08, 13.7], [4.89, 3.28, 13.86], [5.18, 6.79, 13.86], [6.86, 0.15, 13.93], [3.21, 9.92, 13.93], [7.51, 4.9, 14.35], [2.56, 5.17, 14.35], [0.95, 0.95, 14.74], [9.12, 9.12, 14.74], [8.31, 3.21, 15.55], [1.76, 6.86, 15.55], [6.38, 7.59, 15.56], [3.69, 2.48, 15.56], [0.0, 0.0, 15.69], [3.69, 7.59, 15.82], [6.38, 2.48, 15.82], [1.76, 3.21, 15.84], [8.31, 6.86, 15.84], [0.95, 9.12, 16.64], [9.12, 0.95, 16.64], [7.51, 5.17, 17.03], [2.56, 4.9, 17.03], [6.86, 9.92, 17.45], [3.21, 0.15, 17.45], [4.89, 6.79, 17.52], [5.18, 3.28, 17.52], [8.08, 8.08, 17.68], [1.99, 1.99, 17.68], [9.94, 3.69, 18.17], [0.13, 6.38, 18.17], [4.9, 1.34, 18.25], [5.17, 8.73, 18.25], [3.05, 7.02, 18.74], [7.02, 3.05, 18.74], [9.92, 8.31, 18.9], [0.15, 1.76, 18.9], [1.83, 5.18, 18.97], [8.24, 4.89, 18.97], [2.48, 9.94, 19.39], [7.59, 0.13, 19.39], [5.99, 5.99, 19.77], [4.08, 4.08, 19.77], [3.28, 8.24, 20.58], [6.79, 1.83, 20.58], [1.34, 2.56, 20.59], [8.73, 7.51, 20.59], [5.04, 5.04, 20.73], [8.73, 2.56, 20.86], [1.34, 7.51, 20.86], [6.79, 8.24, 20.87], [3.28, 1.83, 20.87], [6.07, 4.02, 21.5], [4.14, 5.96, 21.77], [2.52, 0.16, 22.12], [7.51, 9.83, 22.16], [1.63, 4.75, 22.37], [7.57, 4.66, 22.96], [9.75, 1.69, 22.62], [0.07, 8.23, 22.5], [3.08, 3.11, 22.7], [6.75, 6.77, 22.66], [4.9, 8.88, 23.32], [5.01, 1.46, 23.67], [0.03, 6.32, 23.39], [0.13, 3.6, 23.26], [7.81, 2.08, 23.47], [2.04, 8.1, 23.79], [4.18, 3.23, 24.53], [4.88, 6.71, 23.76], [6.77, 0.26, 24.09], [3.19, 9.96, 24.08], [5.79, 4.58, 24.19], [2.61, 5.3, 24.21], [0.64, 1.01, 24.92], [9.15, 8.91, 24.76], [8.13, 3.58, 26.07], [1.26, 6.67, 25.22], [5.26, 8.37, 27.13], [3.57, 1.84, 27.12], [10.02, 9.86, 25.72], [3.38, 6.31, 27.09], [6.18, 1.15, 27.17], [1.11, 3.24, 26.1], [7.79, 6.72, 26.06], [1.1, 8.97, 26.52], [9.07, 0.42, 26.98], [8.27, 3.35, 39.05], [7.14, 4.47, 36.87], [8.7, 4.92, 35.8], [8.25, 3.36, 34.7], [7.11, 4.5, 32.6], [8.23, 3.37, 30.5], [8.7, 4.95, 29.43], [7.18, 4.53, 28.38], [8.94, 0.67, 39.05], [7.81, 1.78, 36.87], [9.37, 2.24, 35.8], [8.92, 0.68, 34.7], [7.78, 1.82, 32.6], [8.89, 0.71, 30.53], [9.36, 2.26, 29.45], [7.74, 1.65, 28.21], [9.61, 8.05, 39.05], [8.48, 9.17, 36.87], [10.04, 9.62, 35.8], [9.59, 8.06, 34.7], [8.46, 9.19, 32.6], [9.61, 8.03, 30.51], [10.05, 9.61, 29.5], [8.52, 9.22, 28.43], [5.58, 4.02, 39.05], [4.45, 5.14, 36.87], [6.01, 5.6, 35.8], [5.56, 4.03, 34.7], [4.43, 5.15, 32.6], [5.59, 4.01, 30.44], [6.01, 5.64, 29.38], [4.39, 5.27, 28.34], [6.25, 1.34, 39.05], [5.13, 2.46, 36.87], [6.69, 2.91, 35.8], [6.23, 1.35, 34.7], [5.11, 2.49, 32.6], [6.28, 1.42, 30.51], [6.72, 2.92, 29.34], [5.05, 2.28, 28.28], [6.92, 8.72, 39.05], [5.8, 9.84, 36.87], [7.36, 0.22, 35.8], [6.9, 8.73, 34.7], [5.77, 9.88, 32.6], [6.91, 8.73, 30.55], [7.34, 0.2, 29.49], [5.76, 9.75, 28.37], [7.6, 6.04, 39.05], [6.47, 7.16, 36.87], [8.03, 7.61, 35.8], [7.57, 6.05, 34.7], [6.44, 7.19, 32.62], [7.56, 6.06, 30.52], [8.01, 7.6, 29.45], [6.4, 7.27, 28.33], [2.9, 4.7, 39.05], [1.77, 5.81, 36.87], [3.33, 6.27, 35.8], [2.88, 4.71, 34.7], [1.75, 5.84, 32.59], [2.87, 4.66, 30.5], [3.34, 6.27, 29.58], [1.93, 5.83, 28.32], [3.57, 2.01, 39.05], [2.44, 3.13, 36.87], [4.0, 3.58, 35.8], [3.55, 2.02, 34.7], [2.42, 3.16, 32.6], [3.57, 2.05, 30.53], [4.05, 3.62, 29.39], [2.55, 3.01, 28.35], [4.24, 9.4, 39.05], [3.11, 0.44, 36.87], [4.67, 0.9, 35.8], [4.22, 9.4, 34.7], [3.08, 0.47, 32.6], [4.17, 9.4, 30.55], [4.7, 0.87, 29.53], [3.14, 0.55, 28.42], [4.91, 6.71, 39.05], [3.78, 7.83, 36.87], [5.34, 8.28, 35.8], [4.89, 6.72, 34.7], [3.75, 7.85, 32.61], [4.91, 6.69, 30.57], [5.33, 8.25, 29.62], [3.9, 7.76, 28.34], [0.88, 2.68, 39.05], [9.82, 3.8, 36.87], [1.32, 4.25, 35.8], [0.86, 2.69, 34.7], [9.8, 3.83, 32.6], [0.88, 2.72, 30.51], [1.34, 4.27, 29.4], [9.84, 3.78, 28.4], [1.55, 10.07, 39.05], [0.43, 1.11, 36.87], [1.99, 1.57, 35.8], [1.53, 0.01, 34.7], [0.4, 1.13, 32.59], [1.56, 10.05, 30.51], [1.95, 1.56, 29.47], [0.29, 1.11, 28.41], [2.23, 7.38, 39.05], [1.1, 8.5, 36.87], [2.66, 8.95, 35.8], [2.2, 7.39, 34.7], [1.08, 8.52, 32.6], [2.18, 7.41, 30.51], [2.68, 8.92, 29.35], [1.09, 8.54, 28.35], [0.21, 5.37, 39.05], [9.15, 6.48, 36.87], [0.64, 6.94, 35.8], [0.19, 5.38, 34.7], [9.13, 6.51, 32.6], [0.21, 5.39, 30.49], [0.67, 6.93, 29.35], [9.12, 6.51, 28.38]], "relaxed_positions_A": [[6.63, 5.03, 7.03], [3.43, 5.04, 7.04], [6.82, 9.82, 7.53], [3.25, 0.26, 7.54], [4.97, 6.69, 7.48], [5.09, 3.38, 7.48], [7.86, 7.98, 7.84], [2.21, 2.1, 7.86], [9.87, 3.73, 7.98], [0.2, 6.36, 7.97], [4.95, 1.27, 8.21], [5.12, 8.81, 8.2], [3.08, 7.05, 8.68], [6.98, 3.03, 8.68], [9.78, 8.18, 8.78], [0.28, 1.9, 8.79], [1.93, 5.15, 8.55], [8.12, 4.93, 8.54], [2.47, 9.9, 9.41], [7.6, 0.17, 9.4], [5.77, 6.12, 9.51], [4.3, 3.95, 9.51], [3.26, 8.15, 10.51], [6.81, 1.93, 10.51], [1.31, 2.55, 10.56], [8.75, 7.52, 10.55], [5.03, 5.04, 10.53], [8.76, 2.58, 10.81], [1.31, 7.5, 10.8], [6.82, 8.32, 10.82], [3.25, 1.75, 10.81], [6.08, 4.23, 11.48], [3.99, 5.86, 11.47], [2.44, 0.16, 12.04], [7.63, 9.91, 12.04], [1.83, 4.89, 12.42], [8.24, 5.18, 12.42], [9.92, 1.76, 12.48], [0.15, 8.31, 12.48], [3.05, 3.05, 12.64], [7.02, 7.02, 12.64], [4.9, 8.73, 13.13], [5.17, 1.34, 13.13], [9.94, 6.38, 13.22], [0.13, 3.69, 13.22], [8.08, 1.99, 13.7], [1.99, 8.08, 13.7], [4.89, 3.28, 13.86], [5.18, 6.79, 13.86], [6.86, 0.15, 13.93], [3.21, 9.92, 13.93], [7.51, 4.9, 14.35], [2.56, 5.17, 14.35], [0.95, 0.95, 14.74], [9.12, 9.12, 14.74], [8.31, 3.21, 15.55], [1.76, 6.86, 15.55], [6.38, 7.59, 15.56], [3.69, 2.48, 15.56], [0.0, 0.0, 15.69], [3.69, 7.59, 15.82], [6.38, 2.48, 15.82], [1.76, 3.21, 15.84], [8.31, 6.86, 15.84], [0.95, 9.12, 16.64], [9.12, 0.95, 16.64], [7.51, 5.17, 17.03], [2.56, 4.9, 17.03], [6.86, 9.92, 17.45], [3.21, 0.15, 17.45], [4.89, 6.79, 17.52], [5.18, 3.28, 17.52], [8.08, 8.08, 17.68], [1.99, 1.99, 17.68], [9.94, 3.69, 18.17], [0.13, 6.38, 18.17], [4.9, 1.34, 18.25], [5.17, 8.73, 18.25], [3.05, 7.02, 18.74], [7.02, 3.05, 18.74], [9.92, 8.31, 18.9], [0.15, 1.76, 18.9], [1.83, 5.18, 18.97], [8.24, 4.89, 18.97], [2.48, 9.94, 19.39], [7.59, 0.13, 19.39], [5.99, 5.99, 19.77], [4.08, 4.08, 19.77], [3.28, 8.24, 20.58], [6.79, 1.83, 20.58], [1.34, 2.56, 20.59], [8.73, 7.51, 20.59], [5.04, 5.04, 20.73], [8.73, 2.56, 20.86], [1.34, 7.51, 20.86], [6.79, 8.24, 20.87], [3.28, 1.83, 20.87], [6.09, 4.01, 21.49], [4.15, 5.95, 21.77], [2.55, 0.13, 22.09], [7.53, 9.83, 22.16], [1.64, 4.73, 22.39], [7.62, 4.55, 22.95], [9.77, 1.64, 22.58], [0.06, 8.17, 22.53], [3.09, 3.08, 22.69], [6.78, 6.76, 22.63], [4.95, 8.89, 23.31], [5.03, 1.45, 23.63], [0.06, 6.25, 23.38], [0.16, 3.53, 23.29], [7.81, 2.12, 23.41], [2.1, 8.01, 23.75], [4.19, 3.22, 24.54], [4.96, 6.72, 23.75], [6.76, 0.28, 24.06], [3.17, 9.91, 24.06], [5.81, 4.53, 24.13], [2.6, 5.19, 24.26], [0.67, 0.72, 24.65], [9.23, 8.64, 24.83], [8.05, 3.66, 26.12], [1.29, 6.64, 25.24], [5.26, 8.61, 27.12], [3.54, 2.16, 27.12], [10.11, 9.71, 25.66], [3.31, 6.55, 27.09], [6.16, 1.45, 27.2], [1.0, 3.08, 26.14], [7.79, 6.8, 26.08], [1.23, 8.9, 26.48], [9.21, 0.37, 26.85], [8.24, 3.62, 39.05], [7.12, 4.74, 36.87], [8.68, 5.19, 35.8], [8.22, 3.63, 34.71], [7.07, 4.77, 32.61], [8.22, 3.63, 30.5], [8.68, 5.22, 29.44], [7.15, 4.79, 28.39], [8.92, 0.93, 39.05], [7.79, 2.05, 36.87], [9.35, 2.5, 35.8], [8.89, 0.94, 34.71], [7.77, 2.09, 32.63], [8.87, 0.97, 30.51], [9.35, 2.52, 29.41], [7.64, 2.03, 28.34], [9.59, 8.32, 39.05], [8.46, 9.43, 36.87], [10.02, 9.89, 35.8], [9.57, 8.33, 34.71], [8.43, 9.47, 32.62], [9.59, 8.3, 30.52], [10.04, 9.86, 29.48], [8.52, 9.51, 28.42], [5.56, 4.29, 39.05], [4.43, 5.41, 36.87], [5.99, 5.86, 35.8], [5.54, 4.3, 34.71], [4.4, 5.42, 32.63], [5.55, 4.3, 30.45], [5.98, 5.9, 29.35], [4.34, 5.52, 28.37], [6.23, 1.6, 39.05], [5.1, 2.72, 36.87], [6.66, 3.18, 35.8], [6.21, 1.61, 34.71], [5.08, 2.77, 32.62], [6.22, 1.64, 30.57], [6.66, 3.19, 29.4], [4.99, 2.57, 28.34], [6.9, 8.99, 39.05], [5.77, 10.11, 36.87], [7.33, 0.49, 35.8], [6.88, 9.0, 34.71], [5.73, 10.14, 32.63], [6.89, 9.01, 30.53], [7.31, 0.47, 29.47], [5.73, 10.05, 28.37], [7.57, 6.3, 39.05], [6.45, 7.42, 36.87], [8.01, 7.87, 35.8], [7.55, 6.31, 34.71], [6.43, 7.46, 32.64], [7.54, 6.34, 30.52], [8.0, 7.91, 29.42], [6.39, 7.54, 28.33], [2.87, 4.96, 39.05], [1.75, 6.08, 36.87], [3.31, 6.53, 35.8], [2.85, 4.97, 34.71], [1.71, 6.11, 32.61], [2.84, 4.93, 30.53], [3.33, 6.53, 29.59], [1.9, 6.11, 28.4], [3.55, 2.28, 39.05], [2.42, 3.39, 36.87], [3.98, 3.85, 35.8], [3.52, 2.29, 34.71], [2.37, 3.42, 32.63], [3.54, 2.29, 30.57], [3.99, 3.89, 29.43], [2.5, 3.29, 28.39], [4.22, 9.66, 39.05], [3.09, 0.71, 36.87], [4.65, 1.16, 35.8], [4.2, 9.67, 34.71], [3.05, 0.73, 32.64], [4.15, 9.66, 30.54], [4.66, 1.14, 29.54], [3.12, 0.83, 28.43], [4.89, 6.98, 39.05], [3.76, 8.09, 36.87], [5.32, 8.55, 35.8], [4.87, 6.98, 34.71], [3.73, 8.12, 32.63], [4.91, 6.97, 30.57], [5.3, 8.52, 29.58], [3.86, 8.03, 28.32], [0.86, 2.95, 39.05], [9.8, 4.06, 36.87], [1.29, 4.52, 35.8], [0.84, 2.96, 34.71], [9.77, 4.1, 32.6], [0.83, 2.96, 30.5], [1.31, 4.52, 29.39], [9.79, 4.07, 28.38], [1.53, 10.33, 39.05], [0.4, 1.38, 36.87], [1.96, 1.83, 35.8], [1.51, 0.27, 34.71], [0.37, 1.41, 32.61], [1.53, 10.32, 30.48], [1.91, 1.82, 29.45], [0.27, 1.34, 28.35], [2.2, 7.65, 39.05], [1.07, 8.76, 36.87], [2.64, 9.22, 35.8], [2.18, 7.66, 34.71], [1.04, 8.8, 32.63], [2.17, 7.68, 30.53], [2.66, 9.2, 29.32], [1.09, 8.75, 28.37], [0.19, 5.63, 39.05], [9.13, 6.75, 36.87], [0.62, 7.2, 35.8], [0.17, 5.64, 34.71], [9.1, 6.77, 32.61], [0.19, 5.64, 30.49], [0.64, 7.19, 29.37], [9.09, 6.79, 28.41]], "largest_force_eV_per_A": 0.158}, "notes_on_the_results": {"known_limit": "Against measurements of liquid metals on crystals with a gap, this method's works of separation did worse than predicting no change. They are those of ideal, clean faces, and can be many times the measured ones, above all on diamond, SiC and nitrides. ", "warnings": ["The joined cell has rearranged, moving an atom of O in Bi₁₂SiO₂₀ by 2.1 Å, and another search could end elsewhere.", "The crystals have begun to react or mix, and the values include that. These atoms have lost at least half of their shortest bonds to their own crystal, and are bonded to the other: 2 Bi of Bi₁₂SiO₂₀ (from O to Cr) and 4 O of Bi₁₂SiO₂₀ (from Bi to Cr)."]}, "run_times": ["structure search with the learned potential PET-MAD and D3 (252 atoms): 1,794 s on 16 vCPUs (AMD EPYC).", "r²SCAN+rVV10 potentials and edges of a bulk crystal in our DFT code (33 atoms): 11 s on 16 vCPUs (AMD EPYC).", "HSE06 band edges of a bulk crystal in our DFT code (33 atoms): 18 s on 60 vCPUs (AMD EPYC).", "r²SCAN+rVV10 relaxation of a slab in our DFT code, 8 runs (120 to 252 atoms): 94 to 3,315 s each on 16 vCPUs (AMD EPYC, Intel Xeon).", "r²SCAN+rVV10 single point of a slab in our DFT code, 3 runs (252 atoms): 429 to 703 s each on 60 vCPUs (Intel Xeon).", "r²SCAN+rVV10 single point of a slab in our DFT code, 4 runs (120 to 132 atoms): 217 to 326 s each on 16 vCPUs (Intel Xeon)."]}